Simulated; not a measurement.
{"formula": "InGeF7", "space_group": "P2_1", "property": "Raman spectrum", "method": {"name": "harmonic modes at Γ, from force constants, Born charges and Raman tensors by perturbation theory in r²SCAN, with Placzek's formula for a powder's areas at 532 nm and 300 K, off resonance", "program": "The DFT code, with our own scripts for the modes, their symmetries and their areas", "known_error": "In our tests on 40 insulators, half of 110 measured Raman lines were met within 1.4%, and nine in ten within 7%; the line of largest area was the one that is measured strongest in 8 of 10 crystals (whose spectra we took from memory), and no efficiency was set against a measured one."}, "notes": ["Strongest means of largest area. Widths aren't calculated, and a narrow line may stand taller.", "Only a few kinds of bond are examined in naming a mode's motion, so it may also stretch others.", "Stability away from Γ wasn't calculated.", "The remaining notes are on the crystal's structure and ground state.", "The gap of a halide in r²SCAN is typically 25 to 35% too narrow, by our tests."], "caution": "Some of these results are doubtful; see the notes after them.", "structure": {"cell": {"a": 5.518, "b": 5.256, "c": 7.898, "beta": 106.35}, "sites": [["In", "2a", 0.1353, 0, 0.2013], ["Ge", "2a", 0.3346, 0.0118, 0.7276], ["F", "2a", 0.0542, 0.209, 0.6897], ["F", "2a", 0.0547, 0.7069, 0.0152], ["F", "2a", 0.144, 0.727, 0.7075], ["F", "2a", 0.2837, 0.0098, 0.4925], ["F", "2a", 0.3962, 0.0305, 0.9561], ["F", "2a", 0.3806, 0.3248, 0.2533], ["F", "2a", 0.484, 0.8016, 0.273]], "relaxed_in": "r²SCAN", "starting_structure": "a guess, made by putting other elements into another crystal's structure, and relaxing or resizing it with learned potentials"}, "values": {"lines_allowed_by_symmetry": 51, "strongest_line_cm-1": 121, "strongest_line_percent_of_area": 17, "strongest_line_efficiency_1e-9_per_cm_per_sr": 15, "total_efficiency_1e-9_per_cm_per_sr": 86, "lines": [{"frequency_cm-1": 59, "symmetry": "A", "area_percent_of_strongest": 36, "kinetic_energy_and_motion": "In 44%, F 38%, Ge 17%"}, {"frequency_cm-1": 90, "symmetry": "B", "area_percent_of_strongest": "<1", "kinetic_energy_and_motion": "F 72%, In 17%"}, {"frequency_cm-1": 90, "symmetry": "A", "area_percent_of_strongest": 1, "kinetic_energy_and_motion": "F 74%, In 19%"}, {"frequency_cm-1": 105, "symmetry": "B", "area_percent_of_strongest": 1, "kinetic_energy_and_motion": "F 97%; turns GeF₆ groups"}, {"frequency_cm-1": 113, "symmetry": "B", "area_percent_of_strongest": 5, "kinetic_energy_and_motion": "F 59%, In 22%, Ge 19%"}, {"frequency_cm-1": 121, "symmetry": "A", "area_percent_of_strongest": 100, "kinetic_energy_and_motion": "F 92%; turns GeF₆ groups"}, {"frequency_cm-1": 125, "symmetry": "A", "area_percent_of_strongest": 77, "kinetic_energy_and_motion": "F 89%; turns GeF₆ groups"}, {"frequency_cm-1": 130, "symmetry": "B", "area_percent_of_strongest": 7, "kinetic_energy_and_motion": "F 67%, In 30%"}, {"frequency_cm-1": 155, "symmetry": "A", "area_percent_of_strongest": 2, "kinetic_energy_and_motion": "F 71%, Ge 24%"}, {"frequency_cm-1": 162, "symmetry": "A", "area_percent_of_strongest": 9, "kinetic_energy_and_motion": "F 79%"}, {"frequency_cm-1": 171, "symmetry": "A", "area_percent_of_strongest": 4, "kinetic_energy_and_motion": "F 56%, In 41%"}, {"frequency_cm-1": 174, "symmetry": "A", "area_percent_of_strongest": 2, "kinetic_energy_and_motion": "F 77%, Ge 16%"}, {"frequency_cm-1": 176, "symmetry": "B", "area_percent_of_strongest": 2, "kinetic_energy_and_motion": "F 67%, In 24%"}, {"frequency_cm-1": 182, "symmetry": "B", "area_percent_of_strongest": 1, "kinetic_energy_and_motion": "F 52%, In 36%"}, {"frequency_cm-1": 187, "symmetry": "A", "area_percent_of_strongest": 4, "kinetic_energy_and_motion": "F 70%, In 18%"}, {"frequency_cm-1": 195, "symmetry": "B", "area_percent_of_strongest": 2, "kinetic_energy_and_motion": "F 71%, In 26%"}, {"frequency_cm-1": 205, "symmetry": "B", "area_percent_of_strongest": 1, "kinetic_energy_and_motion": "F 83%"}, {"frequency_cm-1": 212, "symmetry": "A", "area_percent_of_strongest": 12, "kinetic_energy_and_motion": "F 85%; bends GeF₆ groups"}, {"frequency_cm-1": 226, "symmetry": "A", "area_percent_of_strongest": 8, "kinetic_energy_and_motion": "F 51%, In 48%"}, {"frequency_cm-1": 232, "symmetry": "B", "area_percent_of_strongest": 1, "kinetic_energy_and_motion": "F 84%; bends GeF₆ groups"}, {"frequency_cm-1": 237, "symmetry": "B", "area_percent_of_strongest": 1, "kinetic_energy_and_motion": "F 94%; bends GeF₆ groups"}, {"frequency_cm-1": 244, "symmetry": "A", "area_percent_of_strongest": 2, "kinetic_energy_and_motion": "F 90%; bends GeF₆ groups"}, {"frequency_cm-1": 254, "symmetry": "B", "area_percent_of_strongest": 2, "kinetic_energy_and_motion": "F 89%; bends GeF₆ groups"}, {"frequency_cm-1": 260, "symmetry": "A", "area_percent_of_strongest": 2, "kinetic_energy_and_motion": "F 98%; bends GeF₆ groups"}, {"frequency_cm-1": 265, "symmetry": "B", "area_percent_of_strongest": "<1", "kinetic_energy_and_motion": "F 91%; bends GeF₆ groups"}, {"frequency_cm-1": 302, "symmetry": "A", "area_percent_of_strongest": "<1", "kinetic_energy_and_motion": "F 90%; bends GeF₆ groups"}, {"frequency_cm-1": 312, "symmetry": "B", "area_percent_of_strongest": 3, "kinetic_energy_and_motion": "F 83%, Ge 16%; bends GeF₆ groups"}, {"frequency_cm-1": 321, "symmetry": "A", "area_percent_of_strongest": 4, "kinetic_energy_and_motion": "F 97%; bends GeF₆ groups"}, {"frequency_cm-1": 324, "symmetry": "A", "area_percent_of_strongest": 12, "kinetic_energy_and_motion": "F 73%, Ge 25%; bends GeF₆ groups"}, {"frequency_cm-1": 329, "symmetry": "B", "area_percent_of_strongest": 2, "kinetic_energy_and_motion": "F 84%; bends GeF₆ groups"}, {"frequency_cm-1": 335, "symmetry": "B", "area_percent_of_strongest": 4, "kinetic_energy_and_motion": "F 81%, Ge 16%; bends GeF₆ groups"}, {"frequency_cm-1": 336, "symmetry": "A", "area_percent_of_strongest": 2, "kinetic_energy_and_motion": "F 56%, Ge 40%; bends GeF₆ groups"}, {"frequency_cm-1": 345, "symmetry": "B", "area_percent_of_strongest": 2, "kinetic_energy_and_motion": "F 47%, Ge 44%; bends GeF₆ groups"}, {"frequency_cm-1": 353, "symmetry": "B", "area_percent_of_strongest": 4, "kinetic_energy_and_motion": "F 93%; bends GeF₆ groups"}, {"frequency_cm-1": 359, "symmetry": "A", "area_percent_of_strongest": 17, "kinetic_energy_and_motion": "F 73%, Ge 19%; bends GeF₆ groups"}, {"frequency_cm-1": 364, "symmetry": "B", "area_percent_of_strongest": 6, "kinetic_energy_and_motion": "F 69%, Ge 23%; bends GeF₆ groups"}, {"frequency_cm-1": 376, "symmetry": "A", "area_percent_of_strongest": 41, "kinetic_energy_and_motion": "F 75%, Ge 19%; bends GeF₆ groups"}, {"frequency_cm-1": 449, "symmetry": "A", "area_percent_of_strongest": 36, "kinetic_energy_and_motion": "F 98%; stretches Ge–F antisymmetrically"}, {"frequency_cm-1": 452, "symmetry": "B", "area_percent_of_strongest": 37, "kinetic_energy_and_motion": "F 98%; stretches Ge–F antisymmetrically"}, {"frequency_cm-1": 453, "symmetry": "A", "area_percent_of_strongest": 21, "kinetic_energy_and_motion": "F 100%; stretches Ge–F antisymmetrically"}, {"frequency_cm-1": 467, "symmetry": "A", "area_percent_of_strongest": 1, "kinetic_energy_and_motion": "F 87%; stretches In–F"}, {"frequency_cm-1": 528, "symmetry": "B", "area_percent_of_strongest": "<1", "kinetic_energy_and_motion": "F 95%; stretches In–F"}, {"frequency_cm-1": 567, "symmetry": "B", "area_percent_of_strongest": 1, "kinetic_energy_and_motion": "F 83%, Ge 16%; stretches Ge–F antisymmetrically"}, {"frequency_cm-1": 577, "symmetry": "A", "area_percent_of_strongest": 5, "kinetic_energy_and_motion": "F 83%, Ge 17%; stretches Ge–F antisymmetrically"}, {"frequency_cm-1": 579, "symmetry": "A", "area_percent_of_strongest": "<1", "kinetic_energy_and_motion": "F 86%; stretches Ge–F antisymmetrically"}, {"frequency_cm-1": 582, "symmetry": "B", "area_percent_of_strongest": "<1", "kinetic_energy_and_motion": "F 85%; stretches Ge–F antisymmetrically"}, {"frequency_cm-1": 617, "symmetry": "B", "area_percent_of_strongest": "<1", "kinetic_energy_and_motion": "F 95%; stretches Ge–F antisymmetrically"}, {"frequency_cm-1": 642, "symmetry": "B", "area_percent_of_strongest": "<1", "kinetic_energy_and_motion": "F 91%; stretches Ge–F"}, {"frequency_cm-1": 671, "symmetry": "B", "area_percent_of_strongest": 6, "kinetic_energy_and_motion": "F 87%; stretches Ge–F"}, {"frequency_cm-1": 673, "symmetry": "A", "area_percent_of_strongest": 3, "kinetic_energy_and_motion": "F 74%, Ge 26%; stretches Ge–F antisymmetrically"}, {"frequency_cm-1": 684, "symmetry": "A", "area_percent_of_strongest": 84, "kinetic_energy_and_motion": "F 97%; stretches Ge–F symmetrically"}], "optical_modes_by_where_symmetry_allows_them": {"Raman and infrared": "26A + 25B"}, "mean_electronic_permittivity": 2.31}, "ground_state": {"method": "r²SCAN", "program": "dft", "energy_above_hull_meV_per_atom": 0, "magnetic_order": "none"}, "notes_on_the_results": {"notes": ["The line at 684 cm⁻¹ is 84% as strong as the strongest, so a small error could make them change places.", "In the vibration at 121 cm⁻¹, with the largest move of an atom taken as 0.1 Å, the first-order changes of length include 0.00 to +0.03 Å for In–F (2.05 to 2.22 Å long, and changing most at 2.22).", "For the three strongest lines, the sites with at least 15% of the kinetic energy are: F3 (25%), F2 (18%) and F6 (16%) in the A line at 121 cm⁻¹; F5 (30%) and F7 (20%) in the A line at 684 cm⁻¹; F1 (20%) and F4 (20%) in the A line at 125 cm⁻¹. An element's sites are numbered in the structure's order.", "Polar modes are given at their transverse frequencies, with only the Raman area that is scattered within about 15 cm⁻¹ of those. Their longitudinal and oblique waves scatter at other frequencies, up to 724 cm⁻¹, and are left out of the lines, the total and the shares."]}, "run_times": {"this_property": ["r²SCAN DFPT Γ-point phonons, permittivity and Born charges with their ground state (18 atoms, 48 k-points, further k-points of its own for the field's response): 77 s on 16 vCPUs (AMD EPYC).", "r²SCAN DFPT Raman tensors and χ⁽²⁾ with their ground state (18 atoms, 18 k-points, 75-point k-mesh for the density and further k-points of its own for the field's response): 65 s on 16 vCPUs (AMD EPYC).", "Together these used 38 vCPU-minutes."]}}